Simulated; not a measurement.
{"formula": "Cd2SbAt", "space_group": "I-42d", "property": "band gap", "method": {"name": "HSE06, without phonons or spin–orbit coupling, but for the values that name the coupling", "program": "dft", "known_error": "We have no test against measurement on compounds of Po or At, and in our tests on 56 of Tl, Pb or Bi, HSE06 without spin–orbit coupling missed the measured gap by 0.5 eV on average, and was usually too wide."}, "notes": ["HSE06's band edges were sought on its k-mesh, at points where the ground state's bands lie at or near their edges, and where its own levels pointed to a narrower gap. So a place that symmetry doesn't fix is usually taken from those bands, and is only rough.", "The change that spin–orbit coupling makes to the gap is from HSE06 made self-consistent with it.", "The gap with the coupling is the one to compare with measurement.", "In our tests on 16 gaps under 4 eV, HSE06 with the coupling was 0.2 eV narrower than measured on average, and it can be 1 eV narrower in an ionic crystal.", "Coordinates of k are in the reciprocal axes of the conventional cell.", "The remaining notes are on the crystal's structure and ground state.", "Nearly all the compounds of At from which the hull is built are copies of like elements' compounds, so a missing competing phase is likelier than usual.", "Spin–orbit coupling, left out unless a result names it, is strong in At. In our r²SCAN tests it raised four astatides' formation energies by 0.2 eV per At atom, lowered KAtF₄'s by as much, and narrowed the astatides' gaps by up to 0.9 eV.", "The ground state's two gaps alone don't show whether spin–orbit coupling has inverted the bands."], "caution": "Some of these results are doubtful; see the notes after them.", "values": {"band_gap_eV": 1.02, "gap_type": "indirect, but nearly direct", "valence_top_at": "near k = (0.2, 0.2, 0)", "conduction_bottom_at": "Γ", "least_direct_gap_eV": 1.03, "least_direct_gap_at": "Γ", "band_gap_with_spin_orbit_eV": 0.53, "gap_type_with_spin_orbit": "direct, or nearly so", "least_direct_gap_with_spin_orbit_eV": 0.53}, "structure": {"cell": {"a": 6.679, "c": 13.741}, "sites": [["Cd", "8d", 0.1956, 0.25, 0.125], ["Sb", "4a", 0, 0, 0], ["At", "4b", 0, 0, 0.5]], "relaxed_in": "r²SCAN+rVV10", "starting_structure": "a guess, made by putting other elements into another crystal's structure, with its cell estimated from like compounds, by learned potentials and a fit to DFT's volumes"}, "ground_state": {"method": "r²SCAN+rVV10", "program": "dft", "energy_above_hull_meV_per_atom": 40, "band_gap_eV": 0.71, "band_gap_with_spin_orbit_eV": 0.29, "magnetic_order": "none"}, "notes_on_the_results": {"notes": ["At their nearest, the two edges' k-points lie 0.27 Å⁻¹ apart.", "In so narrow a gap the coupling may have inverted the bands, which this calculation doesn't check."]}, "run_times": {"this_property": ["HSE06 single point with band energies, 4 runs (8 atoms): from 49 s (32 k-points, bands at 3 k-points) to 2.0 min (75 k-points, bands at 3 k-points) on 16 vCPUs (Intel Xeon), summing to 5.0 min.", "HSE06+SOC single point with band energies, 2 runs (8 atoms, 32 k-points): 4.8 min (bands at 1 k-point) and 7.5 min (bands at 3 k-points) on 32 vCPUs (Intel Xeon).", "Together these used 7.9 vCPU-hours."]}}